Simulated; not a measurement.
{"material": "I4₁/amd TiO₂(112) on Cmc2₁ HfGeTe₄(010)", "family": "junctions of semiconductors and insulators", "design": {"substrate": "HfGeTe4", "film": "TiO2 I4_1/amd", "fit": 1}, "method": "One abrupt interface between two stoichiometric slabs in vacuum, at 0 K, with the film strained to the substrate. Indices are on the axes of each space group's standard setting. Each crystal was relaxed beforehand in r²SCAN+rVV10 in VASP. The learned potential PET-MAD ranked its faces and endings, and with D3 chose the arrangement, and but for magnetic metals and some other magnets set the film's thinning and inner displacements and each slab's far face, which DFT holds as they are. r²SCAN+rVV10 in our DFT code (PAW, 480 eV, dipole correction) relaxed up to 6 Å on each side of the interface, and the same atoms of each slab alone, for up to three pairs of endings. The values are those of the pair with the highest work of separation less the cost of its two cuts, which is the potential's less what the bare slabs gain in DFT. Band edges are those of the unstrained bulk crystals in HSE06, plus any spin–orbit shift from r²SCAN in VASP, lined up by the atoms' potentials in each slab's middle, and followed to the interface along any field there.", "check_against_measurements": {"summary": "The valence offsets were compared with published measurements on 103 pairs, whatever face was measured, and the conduction offsets on 40, many of them derived from measured gaps. They were 0.91 and 0.93 eV off (root mean square). Half of the valence offsets were within 0.38 eV, but 19 missed by over 1 eV, and the worst by 3.9 eV. Sorted afterwards, those with a face that is said to be made neutral by a partly filled plane, or with a warning of a field, did no better than predicting no change, and those with a gap of over 6 eV were about 1.2 eV off. The work and the dipole are unchecked. About a fifth of the library was added after this comparison: most of its magnets, ordered alloys and semimetals, every crystal of over 24 atoms, and those with Pr, Nd or a noble gas.", "properties": {"valence offset": {"bar": "missed, with a mean error in a change of 0.92 eV, against a bar of 0.35 and 1.76 for predicting no change", "least_change_taken_as_resolved": "0.95 eV"}, "conduction offset": {"bar": "missed, with a mean error in a change of 0.70 eV, against a bar of 0.35 and 1.42 for predicting no change", "least_change_taken_as_resolved": "0.95 eV"}}}, "known_limit": "Our DFT code often warns that a k-mesh, which is shifted off Γ, lacks the crystal's symmetry. For 107 bulk crystals with that warning, the HSE06 gaps were within 0.1 eV of VASP's. Its effect on the slabs is untested.", "warnings": ["Spin–orbit coupling may close or invert HfGeTe₄'s gap, which these edges don't allow for, so they may be out by a few tenths of an eV.", "Nothing tests how far the two crystals would react in time, or whether this interface could be grown. Other faces, endings or oxygen contents can give very different values."], "caution": "Some of these results are doubtful; see the notes after them.", "substrate": {"formula": "HfGeTe4", "space_group": "Cmc2_1", "lattice_lengths_A": [3.98, 16.195, 11.036], "face": "(010)", "cells_in_the_ending": 1, "outer_planes_before_relaxing": "Te, Te at 1.3 Å, Te at 1.6 Å, Hf at 2.2 Å", "on_the_relaxed_bare_face": "each element's outermost atom lies at a depth of 0.0 Å for Te, 2.1 Å for Hf and 3.3 Å for Ge", "hse06_gap_eV": 0.65, "r2scan_rvv10_gap_without_spin_orbit_coupling_eV": 0.48, "spin_orbit_coupling_included": true, "bare_ionisation_energy_eV": 4.66, "bare_electron_affinity_eV": 4.01}, "film": {"formula": "TiO2", "space_group": "I4_1/amd", "lattice_lengths_A": [3.785, 3.785, 9.516], "face": "(112)", "cells_in_the_ending": 1, "outer_planes_before_relaxing": "O₂, Ti₂ at 1.0 Å, O₂ at 1.9 Å, O₂ at 2.3 Å", "on_the_relaxed_bare_face": "each element's outermost atom lies at a depth of 0.0 Å for O and 0.9 Å for Ti", "note": "The lattice lengths are the unstrained crystal's, and the bare levels the strained film's.", "hse06_gap_eV": 3.59, "r2scan_rvv10_gap_without_spin_orbit_coupling_eV": 2.48, "spin_orbit_coupling_included": false, "bare_ionisation_energy_eV": 8.77, "bare_electron_affinity_eV": 5.18}, "fit": "3 cells of TiO₂(112) on 2 of HfGeTe₄(010), with [3-1-1] along [100], in 87.8 Å² and 216 atoms; the film is strained by +4.2% and −3.9% in the plane and −0.2% along its normal", "values": {"valence_offset_eV": -3.35, "conduction_offset_eV": -0.41, "work_of_separation_J_per_m2": 0.2, "shortest_distance_across_A": 3.05, "interface_dipole_eV": 0.76, "alignment": "staggered (type II), with the lower conduction edge in TiO₂ and the higher valence edge in HfGeTe₄"}, "standard_errors": {"valence_offset_eV": 0.2, "conduction_offset_eV": 0.2, "interface_dipole_eV": 0.2}, "definitions": {"valence_offset_eV": "The film's valence edge less the substrate's.", "conduction_offset_eV": "The film's conduction edge less the substrate's.", "work_of_separation_J_per_m2": "The energy to part the interface into two relaxed slabs, with the film still strained.", "shortest_distance_across_A": "The shortest distance between an atom of the substrate and one of the film.", "interface_dipole_eV": "How far joining raises the film's levels against the substrate's, from where a common vacuum level puts them.", "standard_errors": "Rough allowances for tied endings, a field in a slab, charge in r²SCAN's bands or a semimetal's gap on the k-mesh. They aren't statistical, and leave out the method's own error."}, "search": ["the learned potential PET-MAD, with D3's dispersion, relaxed 32 placings, and has a work of separation of 0.24 J/m² for this one", "HfGeTe₄ ends, before relaxing and in one cell of its face, in Te, Te at 1.3 Å, Te at 1.6 Å, Hf at 2.2 Å", "TiO₂ ends, before relaxing and in one cell of its face, in O₂, Ti₂ at 1.0 Å, O₂ at 1.9 Å, O₂ at 2.3 Å"], "other_endings": [], "bonding": "shortest distance across 3.05 Å (O–Te, the film's atom first); contacts within 1.17 times their covalent radii and 0.7 Å of both atoms' shortest: Ti–Te 2.3 per nm² at 3.21–3.47 Å", "structure": {"cell_A": [[-7.961, 0.0, 0.0], [-3.98, -11.036, 0.0], [0.0, 0.0, 57.6]], "symbols": "Te Te Te Hf Te Ge Ge Te Hf Te Te Te Te Te Te Hf Te Ge Ge Te Hf Te Te Te Te Te Te Hf Te Ge Ge Te Hf Te Te Te Te Te Te Hf Te Ge Ge Te Hf Te Te Te Te Te Te Hf Te Ge Ge Te Hf Te Te Te Te Te Te Hf Te Ge Ge Te Hf Te Te Te O O Ti Ti O O O O Ti Ti O O O O Ti Ti O O O O Ti Ti O O O O Ti Ti O O O O Ti Ti O O O O Ti Ti O O O O Ti Ti O O O O Ti Ti O O O O Ti Ti O O O O Ti Ti O O O O Ti Ti O O O O Ti Ti O O O O Ti Ti O O O O Ti Ti O O O O Ti Ti O O O O Ti Ti O O O O Ti Ti O O O O Ti Ti O O O O Ti Ti O O O O Ti Ti O O O O Ti Ti O O O O Ti Ti O O O O Ti Ti O O", "substrate_atoms": 72, "positions_from_the_learned_potential_A": [[-3.98, -0.34, 6.98], [-3.98, -8.94, 8.23], [-5.98, -3.02, 8.57], [-5.97, -11.0, 9.11], [-5.97, -6.36, 10.23], [-3.98, -3.4, 10.33], [-5.97, -8.92, 11.01], [-3.98, -0.83, 11.11], [-7.96, -5.51, 12.23], [-7.96, -8.51, 12.76], [-5.97, -3.45, 13.07], [-5.97, -5.84, 14.4], [-5.97, -0.32, 15.02], [-5.97, -8.96, 16.35], [-3.98, -2.99, 16.66], [-3.98, -11.03, 17.18], [-7.96, -6.36, 18.33], [-5.97, -3.43, 18.41], [-3.98, -8.95, 19.11], [-5.97, -0.84, 19.18], [-5.97, -5.51, 20.33], [-5.97, -8.51, 20.85], [-7.96, -3.45, 21.16], [-3.98, -5.84, 22.5], [-3.98, -0.32, 23.11], [-3.98, -8.96, 24.45], [-5.97, -2.99, 24.76], [-1.99, -0.0, 25.27], [-5.96, -6.37, 26.35], [-3.98, -3.4, 26.51], [-5.97, -8.94, 27.17], [-3.97, -0.84, 27.29], [-7.95, -5.51, 28.33], [-7.95, -8.55, 28.94], [-5.98, -3.41, 29.25], [-6.0, -5.84, 30.47], [-7.96, -0.34, 6.98], [-7.96, -8.94, 8.23], [-2.0, -3.02, 8.57], [-9.95, -11.0, 9.11], [-9.95, -6.36, 10.23], [-7.96, -3.4, 10.33], [-9.95, -8.92, 11.01], [-7.96, -0.83, 11.11], [-3.98, -5.51, 12.23], [-3.98, -8.51, 12.76], [-1.99, -3.45, 13.07], [-9.95, -5.84, 14.4], [-1.99, -0.32, 15.02], [-9.95, -8.96, 16.35], [-7.96, -2.99, 16.66], [-7.96, -11.03, 17.18], [-3.98, -6.36, 18.33], [-1.99, -3.43, 18.41], [-7.96, -8.95, 19.11], [-1.99, -0.84, 19.18], [-1.99, -5.51, 20.33], [-9.95, -8.51, 20.85], [-3.98, -3.45, 21.16], [-7.96, -5.84, 22.5], [-7.96, -0.32, 23.11], [-7.96, -8.96, 24.45], [-1.99, -2.99, 24.76], [-9.95, -11.03, 25.28], [-9.96, -6.38, 26.35], [-7.96, -3.39, 26.5], [-9.95, -8.94, 27.19], [-7.97, -0.83, 27.29], [-3.99, -5.51, 28.37], [-3.99, -8.54, 28.94], [-1.99, -3.51, 29.31], [-9.9, -6.02, 30.39], [-6.75, -5.73, 50.61], [-5.63, -3.08, 50.62], [-4.0, -3.02, 49.69], [-6.61, -4.18, 49.56], [-8.24, -5.28, 48.68], [-5.12, -4.42, 48.6], [-3.64, -6.63, 48.35], [-2.68, -3.91, 48.42], [-5.01, -7.74, 47.43], [-3.8, -5.02, 47.29], [-5.2, -6.17, 46.43], [-2.17, -5.23, 46.36], [-4.62, -3.84, 45.97], [-7.67, -4.77, 46.06], [-5.98, -5.02, 45.11], [-4.87, -2.18, 45.0], [-6.21, -3.4, 44.12], [-3.19, -2.45, 44.05], [-9.65, -4.75, 43.66], [-4.71, -5.71, 43.74], [-3.03, -5.98, 42.79], [-5.9, -6.82, 42.67], [-3.26, -4.36, 41.79], [-4.23, -7.08, 41.72], [-6.71, -5.71, 41.34], [-5.74, -2.99, 41.41], [-4.07, -3.25, 40.46], [-6.93, -4.09, 40.34], [-4.29, -1.64, 39.47], [-5.26, -4.36, 39.39], [-3.76, -6.66, 39.01], [-2.8, -3.94, 39.08], [-5.1, -7.89, 38.13], [-3.99, -5.05, 38.01], [-5.35, -6.23, 37.14], [-2.29, -5.3, 37.06], [-4.76, -3.89, 36.68], [-7.79, -4.83, 36.76], [-6.16, -5.04, 35.83], [-4.98, -2.32, 35.7], [-6.32, -3.44, 34.74], [-3.31, -2.46, 34.71], [-9.67, -4.8, 34.42], [-4.83, -5.66, 34.53], [-3.34, -5.89, 33.6], [-5.95, -7.05, 33.45], [-3.3, -4.28, 32.58], [-4.25, -7.09, 32.59], [-2.77, -2.06, 50.61], [-5.63, -10.44, 50.62], [-4.0, -10.38, 49.69], [-2.63, -0.5, 49.56], [-4.26, -1.6, 48.68], [-1.14, -0.74, 48.6], [-7.62, -2.96, 48.35], [-6.66, -0.23, 48.42], [-8.99, -4.06, 47.43], [-7.78, -1.35, 47.29], [-1.22, -2.5, 46.43], [-6.15, -1.55, 46.36], [-0.64, -0.17, 45.97], [-3.69, -1.09, 46.06], [-2.0, -1.34, 45.11], [-4.87, -9.54, 45.0], [-6.21, -10.76, 44.12], [-11.15, -9.81, 44.05], [-5.67, -1.08, 43.66], [-8.69, -2.03, 43.74], [-7.01, -2.3, 42.79], [-1.92, -3.14, 42.67], [-7.24, -0.68, 41.79], [-8.21, -3.4, 41.72], [-2.73, -2.03, 41.34], [-5.74, -10.34, 41.41], [-4.07, -10.61, 40.46], [-2.95, -0.41, 40.34], [-4.29, -8.99, 39.47], [-1.28, -0.68, 39.39], [-7.74, -2.99, 39.01], [-6.78, -0.26, 39.08], [-9.08, -4.21, 38.13], [-7.97, -1.37, 38.01], [-1.38, -2.55, 37.15], [-6.28, -1.63, 37.06], [-0.78, -0.22, 36.68], [-3.82, -1.15, 36.76], [-2.18, -1.37, 35.85], [-4.96, -9.68, 35.7], [-6.31, -10.8, 34.74], [-11.27, -9.81, 34.68], [-5.73, -1.1, 34.46], [-0.85, -1.99, 34.54], [-7.35, -2.22, 33.55], [-2.01, -3.34, 33.46], [-7.19, -0.67, 32.49], [-8.37, -3.28, 32.47], [-10.73, -9.41, 50.61], [-9.61, -6.76, 50.62], [-7.98, -6.7, 49.69], [-10.59, -7.86, 49.56], [-4.26, -8.96, 48.68], [-9.11, -8.1, 48.6], [-7.62, -10.31, 48.35], [-6.66, -7.59, 48.42], [-5.01, -0.38, 47.43], [-7.78, -8.7, 47.29], [-9.18, -9.85, 46.43], [-6.15, -8.91, 46.36], [-8.6, -7.52, 45.97], [-3.69, -8.44, 46.06], [-9.96, -8.7, 45.11], [-8.85, -5.86, 45.0], [-10.19, -7.08, 44.12], [-7.17, -6.13, 44.05], [-5.67, -8.43, 43.66], [-8.69, -9.39, 43.74], [-7.01, -9.66, 42.79], [-9.88, -10.49, 42.67], [-7.24, -8.04, 41.79], [-8.21, -10.76, 41.72], [-10.69, -9.39, 41.34], [-9.72, -6.66, 41.41], [-8.05, -6.93, 40.46], [-2.95, -7.77, 40.34], [-8.27, -5.32, 39.47], [-9.24, -8.04, 39.39], [-7.74, -10.34, 39.01], [-6.78, -7.62, 39.08], [-5.1, -0.53, 38.13], [-7.97, -8.73, 38.01], [-9.33, -9.9, 37.14], [-6.27, -9.0, 37.08], [-8.72, -7.57, 36.68], [-3.81, -8.52, 36.76], [-10.13, -8.73, 35.83], [-8.93, -6.01, 35.7], [-10.3, -7.1, 34.8], [-7.28, -6.15, 34.68], [-5.76, -8.44, 34.52], [-8.81, -9.32, 34.51], [-7.33, -9.6, 33.56], [-9.96, -10.73, 33.43], [-7.11, -8.07, 32.47], [-8.33, -10.66, 32.49]], "relaxed_positions_A": [[-3.98, -0.34, 6.98], [-3.98, -8.94, 8.23], [-5.98, -3.02, 8.57], [-5.97, -11.0, 9.11], [-5.97, -6.36, 10.23], [-3.98, -3.4, 10.33], [-5.97, -8.92, 11.01], [-3.98, -0.83, 11.11], [-7.96, -5.51, 12.23], [-7.96, -8.51, 12.76], [-5.97, -3.45, 13.07], [-5.97, -5.84, 14.4], [-5.97, -0.32, 15.02], [-5.97, -8.96, 16.35], [-3.98, -2.99, 16.66], [-3.98, -11.03, 17.18], [-7.96, -6.36, 18.33], [-5.97, -3.43, 18.41], [-3.98, -8.95, 19.11], [-5.97, -0.84, 19.18], [-5.97, -5.51, 20.33], [-5.97, -8.51, 20.85], [-7.96, -3.45, 21.16], [-3.98, -5.84, 22.5], [-3.98, -0.32, 23.11], [-3.98, -8.96, 24.45], [-5.97, -2.99, 24.76], [-1.99, 0.0, 25.28], [-5.95, -6.37, 26.4], [-3.97, -3.41, 26.51], [-5.96, -8.95, 27.2], [-3.97, -0.84, 27.29], [-7.95, -5.5, 28.36], [-7.95, -8.55, 28.97], [-5.98, -3.39, 29.24], [-5.99, -5.79, 30.5], [-7.96, -0.34, 6.98], [-7.96, -8.94, 8.23], [-2.0, -3.02, 8.57], [-9.95, -11.0, 9.11], [-9.95, -6.36, 10.23], [-7.96, -3.4, 10.33], [-9.95, -8.92, 11.01], [-7.96, -0.83, 11.11], [-3.98, -5.51, 12.23], [-3.98, -8.51, 12.76], [-1.99, -3.45, 13.07], [-9.95, -5.84, 14.4], [-1.99, -0.32, 15.02], [-9.95, -8.96, 16.35], [-7.96, -2.99, 16.66], [-7.96, -11.03, 17.18], [-3.98, -6.36, 18.33], [-1.99, -3.43, 18.41], [-7.96, -8.95, 19.11], [-1.99, -0.84, 19.18], [-1.99, -5.51, 20.33], [-9.95, -8.51, 20.85], [-3.98, -3.45, 21.16], [-7.96, -5.84, 22.5], [-7.96, -0.32, 23.11], [-7.96, -8.96, 24.45], [-1.99, -2.99, 24.76], [-9.95, -11.03, 25.29], [-9.95, -6.37, 26.38], [-7.97, -3.4, 26.5], [-9.95, -8.94, 27.22], [-7.96, -0.83, 27.29], [-3.96, -5.51, 28.4], [-3.99, -8.54, 28.98], [-2.0, -3.5, 29.33], [-9.87, -6.01, 30.44], [-6.74, -5.72, 50.62], [-5.62, -3.07, 50.64], [-3.99, -3.01, 49.71], [-6.59, -4.17, 49.58], [-8.22, -5.27, 48.69], [-5.11, -4.41, 48.62], [-3.62, -6.62, 48.37], [-2.67, -3.9, 48.44], [-5.0, -7.73, 47.45], [-3.79, -5.01, 47.31], [-5.19, -6.16, 46.45], [-2.16, -5.22, 46.38], [-4.61, -3.83, 45.99], [-7.65, -4.75, 46.07], [-5.97, -5.01, 45.13], [-4.85, -2.17, 45.02], [-6.19, -3.39, 44.14], [-3.18, -2.44, 44.07], [-9.64, -4.74, 43.68], [-4.7, -5.7, 43.75], [-3.02, -5.97, 42.8], [-5.89, -6.8, 42.69], [-3.25, -4.35, 41.81], [-4.21, -7.07, 41.74], [-6.69, -5.7, 41.36], [-5.73, -2.97, 41.43], [-4.05, -3.24, 40.48], [-6.92, -4.08, 40.36], [-4.28, -1.63, 39.48], [-5.25, -4.35, 39.41], [-3.75, -6.65, 39.03], [-2.78, -3.93, 39.1], [-5.09, -7.88, 38.15], [-3.97, -5.04, 38.03], [-5.34, -6.22, 37.16], [-2.29, -5.3, 37.09], [-4.76, -3.89, 36.7], [-7.78, -4.83, 36.78], [-6.15, -5.06, 35.84], [-4.99, -2.32, 35.71], [-6.3, -3.43, 34.76], [-3.32, -2.44, 34.72], [-9.7, -4.77, 34.47], [-4.83, -5.67, 34.55], [-3.33, -5.9, 33.6], [-5.96, -7.06, 33.45], [-3.32, -4.29, 32.62], [-4.26, -7.13, 32.63], [-2.76, -2.05, 50.62], [-5.62, -10.43, 50.64], [-3.99, -10.37, 49.71], [-2.61, -0.49, 49.58], [-4.24, -1.59, 48.69], [-1.13, -0.73, 48.62], [-7.6, -2.94, 48.37], [-6.65, -0.22, 48.44], [-8.98, -4.05, 47.45], [-7.77, -1.33, 47.31], [-1.21, -2.49, 46.45], [-6.14, -1.54, 46.38], [-0.62, -0.15, 45.99], [-3.67, -1.08, 46.07], [-1.99, -1.33, 45.13], [-4.85, -9.53, 45.02], [-6.19, -10.75, 44.14], [-11.14, -9.8, 44.07], [-5.66, -1.07, 43.68], [-8.68, -2.02, 43.75], [-7.0, -2.29, 42.8], [-1.91, -3.13, 42.69], [-7.23, -0.67, 41.81], [-8.19, -3.39, 41.74], [-2.71, -2.02, 41.36], [-5.73, -10.33, 41.43], [-4.05, -10.6, 40.48], [-2.94, -0.4, 40.36], [-4.28, -8.98, 39.48], [-1.27, -0.67, 39.41], [-7.73, -2.98, 39.03], [-6.76, -0.25, 39.1], [-9.07, -4.2, 38.15], [-7.95, -1.36, 38.03], [-1.36, -2.54, 37.17], [-6.27, -1.63, 37.09], [-0.78, -0.21, 36.71], [-3.81, -1.15, 36.79], [-2.17, -1.37, 35.87], [-4.97, -9.67, 35.71], [-6.3, -10.8, 34.76], [-11.28, -9.8, 34.69], [-5.75, -1.07, 34.5], [-0.84, -1.98, 34.56], [-7.35, -2.24, 33.55], [-2.04, -3.34, 33.47], [-7.18, -0.69, 32.51], [-8.38, -3.3, 32.5], [-10.72, -9.4, 50.62], [-9.6, -6.75, 50.64], [-7.97, -6.69, 49.71], [-10.57, -7.85, 49.58], [-4.24, -8.95, 48.69], [-9.09, -8.09, 48.62], [-7.6, -10.3, 48.37], [-6.65, -7.58, 48.44], [-5.0, -0.37, 47.45], [-7.77, -8.69, 47.31], [-9.17, -9.84, 46.45], [-6.14, -8.9, 46.38], [-8.59, -7.51, 45.99], [-3.67, -8.43, 46.07], [-9.95, -8.69, 45.13], [-8.83, -5.85, 45.02], [-10.17, -7.07, 44.14], [-7.16, -6.12, 44.07], [-5.66, -8.42, 43.68], [-8.68, -9.38, 43.75], [-7.0, -9.65, 42.8], [-9.87, -10.48, 42.69], [-7.23, -8.03, 41.81], [-8.19, -10.75, 41.74], [-10.68, -9.38, 41.36], [-9.71, -6.65, 41.43], [-8.04, -6.92, 40.48], [-2.94, -7.76, 40.36], [-8.26, -5.3, 39.48], [-9.23, -8.03, 39.41], [-7.73, -10.33, 39.03], [-6.76, -7.61, 39.1], [-5.09, -0.52, 38.15], [-7.95, -8.71, 38.03], [-9.32, -9.9, 37.16], [-6.27, -9.0, 37.11], [-8.72, -7.57, 36.7], [-3.8, -8.52, 36.79], [-10.13, -8.74, 35.85], [-8.94, -6.0, 35.71], [-10.29, -7.1, 34.81], [-7.29, -6.14, 34.69], [-5.79, -8.42, 34.56], [-8.81, -9.32, 34.52], [-7.34, -9.61, 33.57], [-9.97, -10.72, 33.43], [-7.1, -8.1, 32.49], [-8.34, -10.7, 32.52]], "largest_force_eV_per_A": 0.016}, "notes_on_the_results": {"warnings": ["The slab of TiO₂ carries a field, by which its levels are put 0.12 eV lower at the interface than in its middle. The values are less sure for that.", "In r²SCAN's narrower gaps the two crystals' bands overlap, so charge that passes between them may make the offsets too small."]}, "run_times": ["structure search with the learned potential PET-MAD and D3 (216 atoms): 450 s on 16 vCPUs (AMD EPYC).", "r²SCAN+rVV10 potentials and edges of a bulk crystal in our DFT code, 2 runs (6 to 12 atoms): 7 to 13 s each on 16 vCPUs (Intel Xeon).", "HSE06 band edges of a bulk crystal in our DFT code, 2 runs (6 to 12 atoms): 8 to 47 s each on 16 vCPUs (AMD EPYC, Intel Xeon).", "r²SCAN+rVV10 relaxation of a slab in our DFT code, 3 runs (72 to 216 atoms): 75 to 776 s each on 16 vCPUs (AMD EPYC).", "r²SCAN+rVV10 single point of a slab in our DFT code, 3 runs (72 to 216 atoms): 62 to 643 s each on 16 vCPUs (AMD EPYC, Intel Xeon)."]}